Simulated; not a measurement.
{"series": "Selective deposition: Ru(acac)₃ [tris(acetylacetonato)ruthenium] on a layer of SiMe₃(NMe₂) [(dimethylamino)trimethylsilane] on each surface", "what_changes": "the surface", "about": "These values are gathered from the members' own records, and the series may have further members that aren't given here. A pair of members is compared in the methods that have both. The methods disagree on it if two put it in opposite orders, each by more than any stated margin, and it's otherwise too close to tell if one is within that margin. Signs are counted likewise. A percentage is null where the mean size is within the margin. Agreement between methods doesn't show that they're right.", "quantities": [{"quantity": "the whole precursor's adsorption energy on the full layer, in eV", "methods_and_checks": ["Plane-wave PAW DFT on slabs in the DFT code. Learned potentials proposed the structures, r²SCAN+rVV10 converged them, and any other method is a single point on those. Energies have no zero-point terms. Each member has the fastest of its searched reactions, by transition-state theory at 250 °C and 10 Pa, so the sort can change along the series. A product can fall back until its by-product leaves, or until a further step uses it up, which is assumed to take a second. An H atom that splits off an arriving molecule on a metal is assumed not to return. The layer is one packing in a small periodic cell, on an ideal slab, and a missing molecule repeats in every cell. A real layer has a range of gaps, and boundaries and dirt, and can spread aside to make room. A co-reactant can also change it, as by hydrolysing a silane's remaining ligands. So these numbers don't say whether a real film grows. No barrier in a layer has been checked against a measurement. Forty cases on layers were searched again, from another seed and with twice the effort. In r²SCAN+rVV10, 76 bound states moved by 0.06 eV on average (5% of the binding), and three were lower by 0.2 to 0.9 eV. 126 reactions' tops moved by 0.15 eV (13% of their mean distance from the gas's level): 12 were lower by 0.2 to 1.3 eV, and 14 higher by 0.2 to 1.0. So the fastest rate at 250 °C moved over a hundredfold on 17 of 75 faces. Both searches share their potentials and their rules for sites, and can miss the same path. These are calculated steps on ideal slabs, and no forecast of whether or where a film grows, even where the methods agree. A rule that we built on such steps called 22 of 50 published cases of selective deposition rightly (44%), where always saying “no selectivity” gets 25."], "members": [{"member": "amorphous SiO₂ with 4.1 OH per nm²", "r²SCAN+rVV10": -0.86, "rev-vdW-DF2": -0.79, "optB88-vdW": -1.24, "HSE06-D3(BJ)": -0.96}, {"member": "methylated amorphous SiO₂ (a model of SiOCH), with 2.8 Si–CH₃ and 1.4 OH per nm²", "r²SCAN+rVV10": -1.11, "rev-vdW-DF2": -1.03, "optB88-vdW": -1.53, "HSE06-D3(BJ)": -1.25}]}, {"quantity": "the energy of the fastest reaction's top on the full layer, from the reactants, in eV", "methods_and_checks": ["Plane-wave PAW DFT on slabs in the DFT code. Learned potentials proposed the structures, r²SCAN+rVV10 converged them, and any other method is a single point on those. Energies have no zero-point terms. Each member has the fastest of its searched reactions, by transition-state theory at 250 °C and 10 Pa, so the sort can change along the series. A product can fall back until its by-product leaves, or until a further step uses it up, which is assumed to take a second. An H atom that splits off an arriving molecule on a metal is assumed not to return. The layer is one packing in a small periodic cell, on an ideal slab, and a missing molecule repeats in every cell. A real layer has a range of gaps, and boundaries and dirt, and can spread aside to make room. A co-reactant can also change it, as by hydrolysing a silane's remaining ligands. So these numbers don't say whether a real film grows. No barrier in a layer has been checked against a measurement. Forty cases on layers were searched again, from another seed and with twice the effort. In r²SCAN+rVV10, 76 bound states moved by 0.06 eV on average (5% of the binding), and three were lower by 0.2 to 0.9 eV. 126 reactions' tops moved by 0.15 eV (13% of their mean distance from the gas's level): 12 were lower by 0.2 to 1.3 eV, and 14 higher by 0.2 to 1.0. So the fastest rate at 250 °C moved over a hundredfold on 17 of 75 faces. Both searches share their potentials and their rules for sites, and can miss the same path. These are calculated steps on ideal slabs, and no forecast of whether or where a film grows, even where the methods agree. A rule that we built on such steps called 22 of 50 published cases of selective deposition rightly (44%), where always saying “no selectivity” gets 25."], "members": [{"member": "amorphous SiO₂ with 4.1 OH per nm²", "note": "O–H* + Ru(acac)₃ → O–Ru(acac)₂* + Hacac. Its top is a constrained structure, and no saddle.", "r²SCAN+rVV10": 2.85, "rev-vdW-DF2": 3.26, "optB88-vdW": 2.6, "HSE06-D3(BJ)": 3.08}, {"member": "methylated amorphous SiO₂ (a model of SiOCH), with 2.8 Si–CH₃ and 1.4 OH per nm²", "note": "O–H* + Ru(acac)₃ → O–Ru(acac)₂* + Hacac.", "r²SCAN+rVV10": 0.69, "rev-vdW-DF2": 0.83, "optB88-vdW": 0.2, "HSE06-D3(BJ)": 0.61}]}, {"quantity": "the whole precursor's adsorption energy on the layer with one molecule missing, in eV", "methods_and_checks": ["Plane-wave PAW DFT on slabs in the DFT code. Learned potentials proposed the structures, r²SCAN+rVV10 converged them, and any other method is a single point on those. Energies have no zero-point terms. Each member has the fastest of its searched reactions, by transition-state theory at 250 °C and 10 Pa, so the sort can change along the series. A product can fall back until its by-product leaves, or until a further step uses it up, which is assumed to take a second. An H atom that splits off an arriving molecule on a metal is assumed not to return. The layer is one packing in a small periodic cell, on an ideal slab, and a missing molecule repeats in every cell. A real layer has a range of gaps, and boundaries and dirt, and can spread aside to make room. A co-reactant can also change it, as by hydrolysing a silane's remaining ligands. So these numbers don't say whether a real film grows. No barrier in a layer has been checked against a measurement. Forty cases on layers were searched again, from another seed and with twice the effort. In r²SCAN+rVV10, 76 bound states moved by 0.06 eV on average (5% of the binding), and three were lower by 0.2 to 0.9 eV. 126 reactions' tops moved by 0.15 eV (13% of their mean distance from the gas's level): 12 were lower by 0.2 to 1.3 eV, and 14 higher by 0.2 to 1.0. So the fastest rate at 250 °C moved over a hundredfold on 17 of 75 faces. Both searches share their potentials and their rules for sites, and can miss the same path. These are calculated steps on ideal slabs, and no forecast of whether or where a film grows, even where the methods agree. A rule that we built on such steps called 22 of 50 published cases of selective deposition rightly (44%), where always saying “no selectivity” gets 25."], "members": [{"member": "amorphous SiO₂ with 4.1 OH per nm²", "r²SCAN+rVV10": -0.84, "rev-vdW-DF2": -0.78, "optB88-vdW": -1.18, "HSE06-D3(BJ)": -0.95}]}, {"quantity": "the energy of the fastest reaction's top on the layer with one molecule missing, from the reactants, in eV", "methods_and_checks": ["Plane-wave PAW DFT on slabs in the DFT code. Learned potentials proposed the structures, r²SCAN+rVV10 converged them, and any other method is a single point on those. Energies have no zero-point terms. Each member has the fastest of its searched reactions, by transition-state theory at 250 °C and 10 Pa, so the sort can change along the series. A product can fall back until its by-product leaves, or until a further step uses it up, which is assumed to take a second. An H atom that splits off an arriving molecule on a metal is assumed not to return. The layer is one packing in a small periodic cell, on an ideal slab, and a missing molecule repeats in every cell. A real layer has a range of gaps, and boundaries and dirt, and can spread aside to make room. A co-reactant can also change it, as by hydrolysing a silane's remaining ligands. So these numbers don't say whether a real film grows. No barrier in a layer has been checked against a measurement. Forty cases on layers were searched again, from another seed and with twice the effort. In r²SCAN+rVV10, 76 bound states moved by 0.06 eV on average (5% of the binding), and three were lower by 0.2 to 0.9 eV. 126 reactions' tops moved by 0.15 eV (13% of their mean distance from the gas's level): 12 were lower by 0.2 to 1.3 eV, and 14 higher by 0.2 to 1.0. So the fastest rate at 250 °C moved over a hundredfold on 17 of 75 faces. Both searches share their potentials and their rules for sites, and can miss the same path. These are calculated steps on ideal slabs, and no forecast of whether or where a film grows, even where the methods agree. A rule that we built on such steps called 22 of 50 published cases of selective deposition rightly (44%), where always saying “no selectivity” gets 25."], "members": [{"member": "amorphous SiO₂ with 4.1 OH per nm²", "note": "O–H* + Ru(acac)₃ → O–Ru(acac)₂* + Hacac. Its top is a constrained structure, and no saddle.", "r²SCAN+rVV10": 0.86, "rev-vdW-DF2": 1.23, "optB88-vdW": 0.6, "HSE06-D3(BJ)": 1.07}]}]}